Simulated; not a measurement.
{"formula": "Rb2AgGdF6", "space_group": "Fm-3m", "property": "effective masses", "method": {"name": "r²SCAN without spin–orbit coupling or phonons, as the bare bands' conductivity masses, averaged over each edge's carriers at 300 K", "program": "The DFT code and BoltzTraP2 26.3.1", "known_error": "We have no test on magnets or on bands as narrow as its holes', whose masses depend strongly on the functional, and whose real carriers often hop as small polarons."}, "notes": ["The distance to the next band is the least at one k-point, among the states within 0.1 eV of the edge.", "A density-of-states mass is that of one band with both spins which would hold as many carriers.", "Spin–orbit coupling on its heavy atoms can change the masses markedly.", "Spin–orbit coupling splits a degenerate valence top, and in our tests on nine cubic crystals made the holes' density-of-states mass 1.8 times lighter.", "The moments are held in their order, which a real crystal may have lost at 300 K. Another order, even of nearly the same energy, can halve or double a heavy mass.", "The remaining notes are on the crystal's structure and ground state.", "The gap of a halide in r²SCAN is typically 25 to 35% too narrow, by our tests.", "r²SCAN can choose the wrong magnetic order, or give one to a crystal that really has none."], "caution": "The crystal's structure or ground state is in some doubt; see the notes after the results.", "values": {"electron_mass_mₑ": 0.53, "electron_density_of_states_mass_mₑ": 0.34, "effective_density_of_conduction_states_at_300_K_per_cm3": 5.1e+18, "conduction_bottom_at": "Γ", "distance_to_the_next_conduction_band_of_its_spin_eV": 0.82, "distance_to_the_conduction_bottom_of_the_other_spin_eV": 0.08, "hole_mass_mₑ": 3.2, "hole_density_of_states_mass_mₑ": 13, "effective_density_of_valence_states_at_300_K_per_cm3": 1.1e+21, "valence_top_at": "L", "distance_to_the_next_valence_band_of_its_spin_eV": 0.0, "distance_to_the_valence_top_of_the_other_spin_eV": 0.05}, "structure": {"cell": {"a": 9.187}, "sites": [["Rb", "8c", 0.25, 0.25, 0.25], ["Ag", "4a", 0, 0, 0], ["Gd", "4b", 0.5, 0.5, 0.5], ["F", "24e", 0.2609, 0, 0]], "relaxed_in": "r²SCAN", "starting_structure": "a guess, made by putting other elements into another crystal's structure, and relaxing or resizing it with learned potentials"}, "ground_state": {"method": "r²SCAN", "program": "dft", "energy_above_hull_meV_per_atom": 73, "magnetic_order": "ferromagnetic", "kind_of_order_is_decided_in_this_method": false}, "notes_on_the_results": {"notes": ["Two bands of one spin meet at the valence top, to within 5 meV.", "The remaining notes are on the crystal's structure and ground state.", "The magnetic order is undecided, since the lowest states are too close to rank with confidence."]}, "run_times": {"this_property": ["r²SCAN single point with band energies, 2 runs (10 atoms, 6×6×6 k-mesh, spin-polarised): 16 s (bands at 1 k-point) and 24 s (bands at 20 k-points) on 4 vCPUs (Intel Xeon).", "r²SCAN single point with band energies, 4 runs (10 atoms, 6×6×6 k-mesh, spin-polarised): from 16 s (bands at 207 k-points) to 29 s (bands at 320 k-points) on 16 vCPUs (Intel Xeon), summing to 87 s.", "BoltzTraP2, band interpolation and Boltzmann transport (10 atoms, 6 bands, 311 irreducible k-points): 5 s on 4 vCPUs (AMD EPYC).", "Together these used 26 vCPU-minutes."]}}